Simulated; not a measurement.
{"reaction": "NiCl2 + CH3CH2OH → Ni(CH3CH2O)Cl + HCl", "what": "Protolysis in the gas: the CH3CH2O of CH3CH2OH takes the place of Cl on Ni, and that leaves with its H.", "about": "One reaction of two uncharged molecules in the gas. The first is a precursor for atomic layer or chemical vapour deposition, a fragment of one or the product of its earlier exchanges, and the other a co-reactant, etchant, by-product or radical that it may meet. Such reactions run where doses overlap, and are only analogues of those on a surface. The reaction was listed by rule, so the same pair may react faster in another way, and its molecules may never have been made. Each is taken as a monomer, though some, such as BH3 and many of Al's, dimerise. Formulas show which atoms are joined, and no multiple bonds.", "method": {"program": "PySCF 2.15.1, in Gaussian basis sets with density fitting. Elements beyond Kr have scalar-relativistic core potentials, and lighter ones no relativity.", "search": "The learned potential OrbMol-v2 searched each molecule's shapes, conformers and spins. It sought the path from random guesses with the bonds half made, and by drawing the free molecules together, and followed each saddle down on both sides. Isomers of one complex are taken to interconvert freely.", "structures": "The lowest few forms of each molecule and the lowest path's saddles were relaxed in ωB97X-D3(BJ), in def2-TZVP with def2-SVP on C and H. So were that path's intermediates, and the reactants' complex and the deepest one where the potential binds them by over 34 kJ/mol, in one whole spin. That functional also gave the harmonic vibrations (by finite differences), the dipoles, the Mayer bond orders and the Hirshfeld charges, whose free atoms are spherical, spin-restricted Hartree–Fock ones.", "energies": "Single points on those structures in def2-TZVPD, with no counterpoise correction. ωB97M-V is the main method, and each molecule has the spin that is lowest in it. Open shells are unrestricted, and so is a singlet saddle, pair's complex or molecule with a partly filled d shell, where ωB97X-D3(BJ) finds that lower. Those states were tested for stability only in that functional, from which the others start. The d⁰ molecules of Cr, Ru and Os were tested too, unless a doubt says otherwise, but are taken as open shells only where all four functionals prefer that by 8 kJ/mol or more, since exact exchange favours it. Other singlet molecules are restricted and untested. r²SCAN has no exact exchange, and usually puts barriers too low. Spin–orbit coupling is left out, but for the levels of free O, OH and halogen atoms, which are from separate first-order PBE0 runs in our DFT code.", "CCSD(T)": "On restricted Hartree–Fock orbitals with a frozen core, in def2-TZVPP, plus MP2's change on going to def2-QZVPP. It isn't extrapolated to a complete basis. Transition metals' outer s and p shells, and the d shells of Ga to Br and In to I, are correlated in these valence bases with no counterpoise correction, which overbinds their saddles and complexes (by up to 26 kJ/mol, or 39%, in a few tests in MP2).", "thermal_terms": "Ideal gases at 1 bar, of rigid rotors with unscaled harmonic vibrations, each in one conformer. The entropy of modes under about 100 cm⁻¹ is damped by Grimme's formula. All the methods share these terms.", "rates": "Transition-state theory from the free reactants over each saddle, with Eckart's tunnelling. That is in series with their meeting, as hard spheres 5 Å across, and with the products' parting, by detailed balance with such a meeting (or for a single product, with its falling apart at kT/h). They're forward rates, in the limit of high pressure, with any complex in a steady state. An error of 10 kJ/mol changes one eightfold at 300 °C. The shared entropies' error can be tenfold too, and isn't in the spread."}, "known_errors": ["Against measurements on small molecules, ωB97M-V missed three of our five marks. Its reaction enthalpies are off by 7 kJ/mol on average (8%) in 27 cases with no transition metal, which passed, and by 20 (24%) in 14 with one, which missed. Its 16 rates of abstraction are off threefold on average, which passed. Its 12 other rates are off twentyfold, and their changes between like cases by 106%, which missed. The worst are its only two of transition metals: Ti(NMe2)4 with NH3 is ten million times too slow, for no known reason, and Fe(CO)4 with H2, which changes spin, 20,000 times too fast. Its 20 activation energies are off by 7 kJ/mol (42%), which missed. In that order CCSD(T), which lacks that Ti case, is off by 6%, 16%, elevenfold, eightfold and 21%. Four more cases have no calculated rate. Nearly all the rates are of silanes and germanes, and none is of Mo, W, Ru, Rh or Ir, nor of an exchange between centres, a silylation, an addition to an oxo or a transfer of O.", "In 47 random cases with a rate, most of them small, a separate search from other random starts gave one over ten times higher in 1 (2%), by 300,000 times, and over ten times lower in 2.", "DFT refines only the potential's lowest saddle for a stage, unless that fails. "], "molecules": {"NiCl2": {"spin": "triplet", "reacting_bonds": ["Ni–Cl 2.07 Å, order 1.15"], "charges_e": ["Ni +0.41"], "dipole_D": 0.01, "symmetry_number": 2}, "CH3CH2OH": {"spin": "singlet", "reacting_bonds": ["H–O 0.96 Å, order 0.98"], "dipole_D": 1.66, "symmetry_number": 1}, "Ni(CH3CH2O)Cl": {"spin": "triplet", "reacting_bonds": ["Ni–O 1.70 Å, order 1.09"], "charges_e": ["Ni +0.40"], "dipole_D": 3.14, "symmetry_number": 1}, "HCl": {"spin": "singlet", "reacting_bonds": ["H–Cl 1.28 Å, order 0.99"], "dipole_D": 1.26, "symmetry_number": 1}}, "reaction_enthalpy_at_298_K_kJ_mol": {"ωB97M-V": 53.5, "PW6B95-D3(BJ)": 50.3, "PBE0-D3(BJ)": 51.0, "r²SCAN-D4": 42.1, "CCSD(T)": 49.3, "range": "11.4 kJ/mol, 23% of their mean size", "signs": "agree"}, "of_which_zero_point_kJ_mol": -11.7, "reaction_entropy_at_298_K_J_mol_K": 1.9, "ωB97M-V_reaction_free_energy_at_1_bar_kJ_mol": {"100 °C": 53.1, "200 °C": 53.3, "300 °C": 53.4, "400 °C": 53.5}, "paths": [{"whole_spin": "triplet", "tries": 72, "path": "The lowest found. A lower one may exist.", "stages": [{"no_barrier": "On the potential the free products can fall together into the reactants' complex with no barrier. ωB97X-D3(BJ) single points at 21 places on that approach, from +2 to -164 kJ/mol over those molecules in their lowest spins, show none over 4 kJ/mol, though one between two of them wouldn't show, and that functional and basis tend to bind more than ωB97M-V does."}], "lowest_complexes_found": [{"what": "the reactants' complex", "enthalpy_over_the_free_reactants_at_298_K_kJ_mol": {"ωB97M-V": -100.8, "PW6B95-D3(BJ)": -94.1, "PBE0-D3(BJ)": -96.9, "r²SCAN-D4": -96.3, "range": "6.7 kJ/mol, 7% of their mean size", "signs": "agree"}, "entropy_at_298_K_J_mol_K": -136.5, "parting": ["Ni–Cl 2.14 Å, order 0.96", "H–O 0.97 Å, order 0.94"], "forming": ["Ni–O 2.02 Å, order 0.37", "H–Cl 2.74 Å, order 0.03"], "charge_on_the_first_reactants_atoms_e": -0.23, "spin_on_them": 1.94}]}], "rates": {"no_saddle": "The methods enter only by the reaction's free energy, so their agreement says nothing of the rate's error.", "°C": [100, 200, 300, 400], "log10_rate_constant_cm3_per_molecule_and_s": {"ωB97M-V": [-16.8, -15.2, -14.2, -13.4], "PW6B95-D3(BJ)": [-16.4, -14.9, -13.9, -13.2], "PBE0-D3(BJ)": [-16.5, -14.9, -13.9, -13.2], "r²SCAN-D4": [-15.2, -13.9, -13.1, -12.5], "CCSD(T)": [-16.2, -14.7, -13.8, -13.1], "range": [1.6, 1.3, 1.1, 0.9]}, "ωB97M-V_log10_chance_per_collision": [-7.4, -5.8, -4.8, -4.1], "ωB97M-V_limited_at_300_°C_by": "the products' parting, so this is only a ceiling, and the need to line up can make the real rate far lower"}, "doubts": ["Some of these results are doubtful; see the notes after them."], "notes_on_the_results": {"doubts": ["CCSD(T) is unsure for Ni(CH3CH2O)Cl, whose T1 diagnostic is 0.075."]}, "run_times": ["search over shapes, conformers and spins, with the learned potential OrbMol-v2, 4 runs (2 to 10 atoms): 10 to 45 s each on 4 vCPUs (AMD EPYC, Intel Xeon).", "ωB97X-D3(BJ) relaxations and vibrations, and single points in four functionals, in PySCF (3 atoms): 596 s on 16 vCPUs (AMD EPYC).", "ωB97X-D3(BJ) relaxations and vibrations, and single points in four functionals, in PySCF, 2 runs (2 to 9 atoms): 8 to 112 s each on 4 vCPUs (AMD EPYC, Intel Xeon).", "ωB97X-D3(BJ) relaxations and vibrations, and single points in four functionals, in PySCF (10 atoms): 1,556 s on 8 vCPUs (AMD EPYC).", "search for a reaction's path, with the learned potential OrbMol-v2 (12 atoms): 269 s on 16 vCPUs (AMD EPYC).", "ωB97X-D3(BJ) single points along a path, in PySCF (12 atoms): 2,274 s on 8 vCPUs (AMD EPYC).", "ωB97X-D3(BJ) relaxation of a complex, its vibrations, and single points in four functionals, in PySCF (12 atoms): 1,895 s on 8 vCPUs (AMD EPYC).", "CCSD(T) in a triple-zeta basis, and MP2 in that and a quadruple-zeta one, in PySCF (3 atoms): 410 s on 8 vCPUs (AMD EPYC).", "CCSD(T) in a triple-zeta basis, and MP2 in that and a quadruple-zeta one, in PySCF, 2 runs (2 to 9 atoms): 4 to 73 s each on 4 vCPUs (AMD EPYC, Intel Xeon).", "CCSD(T) in a triple-zeta basis, and MP2 in that and a quadruple-zeta one, in PySCF (10 atoms): 7,591 s on 16 vCPUs (AMD EPYC)."]}